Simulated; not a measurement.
{"series": "Core-level shifts of Mg in anatase TiO₂", "what_changes": "its site, its partner and the charge", "about": "These values are gathered from the members' own records, and the series may have further members that aren't given here. A pair of members is compared in the methods that have both. The methods disagree on it if two put it in opposite orders, each by more than any stated margin, and it's otherwise too close to tell if one is within that margin. Signs are counted likewise. A percentage is null where the mean size is within the margin. Agreement between methods doesn't show that they're right.", "quantities": [{"quantity": "its Mg 2p shift, against the line of Mg_Ti(-2) in the same crystal, in eV", "methods_and_checks": ["Each is a ΔSCF shift in VASP, with a whole core hole, on r²SCAN's structure in a cell of 162 sites, and is positive for a higher binding energy. A small v is a vacancy. This method missed its lab check: r²SCAN's shifts of hosts' atoms were a mean 56% off those measured for the same bonds at surfaces, at interfaces and in films, mostly too large at charged defects and too small at neutral ones, and its shifts of guests were 89% off. That of Si–H in silicon had the wrong sign, and no metal's line was checked. In our test on one pair of gas molecules, the frozen core of this PAW file for Mg made the Mg 2p shift 13% larger than all-electron ΔSCF's in PySCF."], "members": [{"member": "F_O–Mg_Ti(-1)", "note": "The Mg has 5 O at 1.99 to 2.10 Å and 1 F at 2.09 Å.", "r²SCAN": 0.38, "HSE06": 0.41, "PBEsol": 0.35}, {"member": "Mg_Ti(0)", "note": "The Mg has 6 O at 1.94 to 2.51 Å. In the search for starts, the same atoms had a lower state as another defect, so this one is metastable.", "r²SCAN": 0.5, "HSE06": 0.52, "PBEsol": 0.48}, {"member": "Mg_Ti–H_i(-1)", "note": "The Mg has 6 O at 1.99 to 2.13 Å.", "r²SCAN": 0.23, "HSE06": 0.25, "PBEsol": 0.2}, {"member": "Mg_Ti–Y_Ti(-1)", "note": "The Mg has 6 O at 1.91 to 2.10 Å.", "r²SCAN": 0.18, "HSE06": 0.2, "PBEsol": 0.17}, {"member": "Mg_Ti–v_O(0)", "note": "The Mg has 5 O at 1.96 to 2.01 Å.", "r²SCAN": 0.44, "HSE06": 0.47, "PBEsol": 0.43}], "agreement": {"margin": 0.1, "all methods": {"on_each_member's_sign": {"agree": 5, "disagree": 0}, "on_each_pair's_order": {"agree": 7, "disagree": 0, "too_close_to_tell": 3}}, "HSE06 against r²SCAN": {"on_each_member's_sign": {"agree": 5, "disagree": 0}, "on_each_pair's_order": {"agree": 7, "disagree": 0, "too_close_to_tell": 3}, "mean_difference": 0.024, "mean_absolute_difference_as_percent_of_the_mean_size": 6.9, "mean_absolute_difference_in_changes_between_members_as_percent_of_their_mean_size": 3.5}, "PBEsol against r²SCAN": {"on_each_member's_sign": {"agree": 5, "disagree": 0}, "on_each_pair's_order": {"agree": 7, "disagree": 0, "too_close_to_tell": 3}, "mean_difference": -0.02, "mean_absolute_difference_as_percent_of_the_mean_size": 5.8, "mean_absolute_difference_in_changes_between_members_as_percent_of_their_mean_size": 7.1}}}]}